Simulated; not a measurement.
{"material": "P-4m2 AlInP₂(001) [zincblende (100)] on C2/c CaAl₄O₇(100)", "family": "junctions of semiconductors and insulators", "design": {"substrate": "CaAl4O7", "film": "AlInP2", "fit": 1}, "method": "One abrupt interface between two stoichiometric slabs in vacuum, at 0 K, with the film strained to the substrate. Indices are on the axes of each space group's standard setting. Each crystal was relaxed beforehand in r²SCAN+rVV10 in VASP. The learned potential PET-MAD ranked its faces and endings, and with D3 chose the arrangement, and but for magnetic metals and some other magnets set the film's thinning and inner displacements and each slab's far face, which DFT holds as they are. r²SCAN+rVV10 in our DFT code (PAW, 480 eV, dipole correction) relaxed up to 6 Å on each side of the interface, and the same atoms of each slab alone, for up to three pairs of endings. The values are those of the pair with the highest work of separation less the cost of its two cuts, which is the potential's less what the bare slabs gain in DFT. Band edges are those of the unstrained bulk crystals in HSE06, plus any spin–orbit shift from r²SCAN in VASP, lined up by the atoms' potentials in each slab's middle, and followed to the interface along any field there.", "check_against_measurements": {"summary": "The valence offsets were compared with published measurements on 103 pairs, whatever face was measured, and the conduction offsets on 40, many of them derived from measured gaps. They were 0.91 and 0.93 eV off (root mean square). Half of the valence offsets were within 0.38 eV, but 19 missed by over 1 eV, and the worst by 3.9 eV. Sorted afterwards, those with a face that is said to be made neutral by a partly filled plane, or with a warning of a field, did no better than predicting no change, and those with a gap of over 6 eV were about 1.2 eV off. The work and the dipole are unchecked. About a fifth of the library was added after this comparison: most of its magnets, ordered alloys and semimetals, every crystal of over 24 atoms, and those with Pr, Nd or a noble gas.", "properties": {"valence offset": {"bar": "missed, with a mean error in a change of 0.92 eV, against a bar of 0.35 and 1.76 for predicting no change", "least_change_taken_as_resolved": "0.95 eV"}, "conduction offset": {"bar": "missed, with a mean error in a change of 0.70 eV, against a bar of 0.35 and 1.42 for predicting no change", "least_change_taken_as_resolved": "0.95 eV"}}}, "warnings": ["Under this face, AlInP₂'s ordered cell has planes with unlike shares of In and Al, where a random alloy's are alike. So its bare levels and the values belong to this ordering and ending, and needn't be the alloy's.", "AlInP₂ is a small ordered cell, which stands for a crystal whose mixed atoms are usually disordered. Its gap and band edges may differ from a random one's by a few tenths of an eV.", "Nothing tests how far the two crystals would react in time, or whether this interface could be grown. Other faces, endings or oxygen contents can give very different values."], "caution": "Some of these results are doubtful; see the notes after them.", "substrate": {"formula": "CaAl4O7", "space_group": "C2/c", "lattice_lengths_A": [12.825, 8.862, 5.441], "face": "(100)", "cells_in_the_ending": 1, "outer_planes_before_relaxing": "CaO, Al₂O₄ at 1.4 Å, Al₂ at 2.0 Å, O₂ at 2.4 Å (the cut goes through a plane of Ca₂O₂, and leaves it partly filled, with CaO)", "on_the_relaxed_bare_face": "each element's outermost atom lies at a depth of 0.0 Å for O, 0.4 Å for Ca and 1.1 Å for Al", "hse06_gap_eV": 5.88, "r2scan_rvv10_gap_without_spin_orbit_coupling_eV": 4.73, "spin_orbit_coupling_included": false, "bare_ionisation_energy_eV": 6.99, "bare_electron_affinity_eV": 1.11}, "film": {"formula": "AlInP2", "space_group": "P-4m2", "lattice_lengths_A": [4.0, 4.0, 5.688], "face": "(001)", "cells_in_the_ending": 2, "outer_planes_before_relaxing": "In, P₂ at 1.5 Å, Al₂ at 2.8 Å", "on_the_relaxed_bare_face": "each element's outermost atom lies at a depth of 0.0 Å for In, 0.4 Å for P and 1.7 Å for Al", "note": "The lattice lengths are the unstrained crystal's, and the bare levels the strained film's.", "hse06_gap_eV": 2.19, "r2scan_rvv10_gap_without_spin_orbit_coupling_eV": 1.84, "spin_orbit_coupling_included": true, "bare_ionisation_energy_eV": 5.25, "bare_electron_affinity_eV": 3.07}, "fit": "6 cells of AlInP₂(001) on 2 of CaAl₄O₇(100), with [1-10] along [001], in 96.4 Å² and 240 atoms; the film is strained by +4.5% and −3.8% in the plane and +0.0% along its normal", "values": {"valence_offset_eV": 2.83, "conduction_offset_eV": -0.86, "work_of_separation_J_per_m2": 0.83, "shortest_distance_across_A": 2.1, "interface_dipole_eV": 1.1, "alignment": "straddling (type I), with the lower conduction edge in AlInP₂ and the higher valence edge in AlInP₂"}, "standard_errors": {}, "definitions": {"valence_offset_eV": "The film's valence edge less the substrate's.", "conduction_offset_eV": "The film's conduction edge less the substrate's.", "work_of_separation_J_per_m2": "The energy to part the interface into two relaxed slabs, with the film still strained.", "shortest_distance_across_A": "The shortest distance between an atom of the substrate and one of the film.", "interface_dipole_eV": "How far joining raises the film's levels against the substrate's, from where a common vacuum level puts them."}, "search": ["the learned potential PET-MAD, with D3's dispersion, relaxed 32 placings, and has a work of separation of 0.86 J/m² for this one", "CaAl₄O₇ ends, before relaxing and in one cell of its face, in CaO, Al₂O₄ at 1.4 Å, Al₂ at 2.0 Å, O₂ at 2.4 Å (the cut goes through a plane of Ca₂O₂, and leaves it partly filled, with CaO)", "AlInP₂(001) is made neutral by a partly filled outer plane, and ends, before relaxing and in 2 cells of its face, in In, P₂ at 1.5 Å, Al₂ at 2.8 Å", "AlInP₂'s indices are on its ordered cell's axes, and its (001) is the (100) face of its parent zincblende"], "other_endings": [], "bonding": "shortest distance across 2.10 Å (In–O, the film's atom first); contacts within 1.17 times their covalent radii and 0.7 Å of both atoms' shortest: In–O 3.1 per nm² at 2.10–2.22 Å, P–Ca 4.1 per nm² at 2.76–3.21 Å", "structure": {"cell_A": [[5.441, 0.0, 0.0], [0.0, 17.724, 0.0], [0.0, 0.0, 53.76]], "symbols": "Ca O O O O O Al Al Al Al O O O O Al Al Al Al O O O O Ca Ca O O O O O O Al Al Al Al O O O O Al Al Al Al O O O O Ca Ca O O O O O O Al Al Al Al O O O O Al Al Al Al O O O O Ca O Ca O O O O O Al Al Al Al O O O O Al Al Al Al O O O O Ca Ca O O O O O O Al Al Al Al O O O O Al Al Al Al O O O O Ca Ca O O O O O O Al Al Al Al O O O O Al Al Al Al O O O O Ca O In P P Al Al P P In In P P Al Al P P In In P P Al Al P P In In P P Al Al P P In In P P Al Al P P In In P P Al Al P P In In P P Al Al P P In In P P Al Al P P In In P P Al Al P P In In P P Al Al P P In In P P Al Al P P In In P P Al Al P P In", "substrate_atoms": 144, "positions_from_the_learned_potential_A": [[4.06, 6.54, 7.28], [3.19, 8.64, 6.87], [0.12, 5.06, 7.92], [3.0, 4.48, 7.69], [2.23, 6.87, 8.56], [4.98, 2.26, 7.75], [1.89, 8.49, 8.13], [4.22, 0.77, 7.94], [1.7, 5.21, 8.54], [4.45, 3.76, 8.34], [0.09, 8.49, 8.59], [2.78, 0.88, 9.02], [1.53, 4.71, 10.23], [4.25, 3.86, 10.18], [0.11, 8.08, 10.47], [2.83, 0.8, 10.76], [5.41, 4.89, 11.08], [2.74, 3.84, 11.16], [4.89, 6.55, 10.98], [2.26, 2.24, 11.48], [1.69, 8.39, 11.16], [4.46, 0.39, 11.19], [0.4, 1.71, 12.61], [3.12, 7.16, 12.61], [0.4, 4.14, 12.61], [3.12, 4.72, 12.61], [1.82, 0.47, 14.02], [4.54, 8.4, 14.02], [4.12, 2.26, 14.07], [1.4, 6.6, 14.07], [3.6, 3.91, 14.09], [0.88, 4.95, 14.09], [3.44, 0.77, 14.62], [0.72, 8.1, 14.62], [2.04, 3.93, 14.98], [4.76, 4.94, 14.98], [3.33, 0.5, 16.39], [0.61, 8.36, 16.39], [1.93, 3.66, 16.75], [4.65, 5.2, 16.75], [1.76, 0.52, 17.28], [4.48, 8.34, 17.28], [1.25, 2.17, 17.29], [3.97, 6.69, 17.29], [3.54, 3.96, 17.34], [0.82, 4.9, 17.34], [2.24, 6.14, 18.76], [4.96, 2.73, 18.76], [2.24, 8.57, 18.76], [4.96, 0.29, 18.76], [3.71, 4.91, 20.19], [0.94, 3.99, 20.18], [0.53, 6.7, 20.32], [3.21, 2.14, 20.05], [0.02, 8.36, 20.26], [2.72, 0.5, 20.22], [5.31, 5.2, 20.84], [2.58, 3.63, 20.59], [3.89, 8.45, 21.16], [1.15, 0.52, 21.11], [5.29, 4.93, 22.76], [2.59, 3.75, 22.32], [3.74, 8.12, 22.89], [0.99, 0.76, 22.87], [3.52, 4.9, 23.3], [1.12, 3.69, 23.32], [3.06, 6.55, 23.2], [0.29, 2.25, 23.36], [5.34, 8.28, 23.54], [2.56, 0.42, 23.57], [1.08, 6.58, 24.42], [2.21, 4.44, 24.57], [4.06, 15.4, 7.28], [3.19, 17.5, 6.87], [0.12, 13.93, 7.92], [3.0, 13.34, 7.69], [2.23, 15.73, 8.56], [4.98, 11.12, 7.75], [1.89, 17.35, 8.13], [4.22, 9.63, 7.94], [1.7, 14.07, 8.54], [4.45, 12.62, 8.34], [0.09, 17.35, 8.59], [2.78, 9.74, 9.02], [1.53, 13.57, 10.23], [4.25, 12.73, 10.18], [0.11, 16.94, 10.47], [2.83, 9.66, 10.76], [5.41, 13.76, 11.08], [2.74, 12.71, 11.16], [4.89, 15.41, 10.98], [2.26, 11.1, 11.48], [1.69, 17.25, 11.16], [4.46, 9.25, 11.19], [0.4, 10.57, 12.61], [3.12, 16.02, 12.61], [0.4, 13.0, 12.61], [3.12, 13.58, 12.61], [1.82, 9.33, 14.02], [4.54, 17.26, 14.02], [4.12, 11.13, 14.07], [1.4, 15.46, 14.07], [3.6, 12.77, 14.09], [0.88, 13.82, 14.09], [3.44, 9.63, 14.62], [0.72, 16.96, 14.62], [2.04, 12.79, 14.98], [4.76, 13.8, 14.98], [3.33, 9.37, 16.39], [0.61, 17.22, 16.39], [1.93, 12.53, 16.75], [4.65, 14.06, 16.75], [1.76, 9.38, 17.28], [4.48, 17.2, 17.28], [1.25, 11.03, 17.29], [3.97, 15.56, 17.29], [3.54, 12.83, 17.34], [0.82, 13.76, 17.34], [2.24, 15.0, 18.76], [4.96, 11.59, 18.76], [2.24, 17.43, 18.76], [4.96, 9.15, 18.76], [3.57, 13.77, 20.17], [0.92, 12.82, 20.13], [0.47, 15.57, 20.1], [3.19, 11.07, 20.3], [5.42, 17.21, 20.23], [2.71, 9.42, 20.24], [5.23, 14.08, 20.61], [2.48, 12.57, 20.86], [3.87, 17.26, 21.19], [1.2, 9.28, 21.22], [5.13, 13.86, 22.33], [2.32, 12.99, 22.68], [3.78, 17.05, 22.99], [0.99, 9.58, 23.0], [3.68, 13.96, 23.31], [0.62, 12.78, 23.43], [3.11, 15.54, 23.67], [0.38, 11.11, 23.31], [5.44, 17.19, 23.48], [2.59, 9.19, 23.73], [1.54, 16.63, 24.99], [4.77, 13.4, 24.63], [0.69, 6.08, 46.89], [4.51, 1.88, 46.59], [2.32, 4.39, 46.59], [3.42, 6.08, 45.21], [0.7, 3.13, 45.26], [4.8, 4.61, 43.92], [2.04, 1.65, 43.92], [0.7, 6.09, 42.38], [3.42, 3.13, 42.38], [4.78, 1.66, 40.83], [2.06, 4.61, 40.83], [3.42, 6.08, 39.53], [0.7, 3.13, 39.53], [4.78, 4.61, 38.24], [2.06, 1.65, 38.24], [0.7, 6.09, 36.69], [3.42, 3.13, 36.69], [4.78, 1.66, 35.14], [2.06, 4.61, 35.14], [3.42, 6.08, 33.85], [0.7, 3.13, 33.85], [4.78, 4.61, 32.55], [2.06, 1.65, 32.55], [0.71, 6.09, 30.96], [3.38, 3.17, 31.0], [4.74, 1.7, 29.46], [2.08, 4.61, 29.37], [3.45, 6.15, 28.08], [0.65, 3.13, 28.11], [4.98, 4.81, 26.68], [1.8, 1.4, 26.84], [3.2, 3.23, 26.14], [0.69, 0.17, 46.89], [4.51, 13.7, 46.59], [2.32, 16.2, 46.59], [3.42, 0.18, 45.21], [0.7, 14.95, 45.26], [4.8, 16.43, 43.92], [2.04, 13.47, 43.92], [0.7, 0.18, 42.38], [3.42, 14.95, 42.38], [4.78, 13.47, 40.83], [2.06, 16.43, 40.83], [3.42, 0.18, 39.53], [0.7, 14.95, 39.53], [4.78, 16.42, 38.24], [2.06, 13.47, 38.24], [0.7, 0.18, 36.69], [3.42, 14.95, 36.69], [4.78, 13.47, 35.14], [2.06, 16.43, 35.14], [3.42, 0.18, 33.85], [0.7, 14.95, 33.85], [4.78, 16.42, 32.55], [2.06, 13.47, 32.55], [0.68, 0.19, 30.99], [3.46, 14.92, 31.03], [4.77, 13.45, 29.46], [2.12, 16.43, 29.54], [3.4, 0.19, 28.19], [0.81, 14.93, 28.27], [4.98, 16.53, 27.0], [1.87, 13.32, 26.79], [3.97, 14.44, 26.27], [0.69, 11.99, 46.89], [4.51, 7.79, 46.59], [2.32, 10.29, 46.59], [3.42, 11.99, 45.21], [0.7, 9.04, 45.26], [4.8, 10.52, 43.92], [2.04, 7.56, 43.92], [0.7, 11.99, 42.38], [3.42, 9.04, 42.38], [4.78, 7.56, 40.83], [2.06, 10.52, 40.83], [3.42, 11.99, 39.53], [0.7, 9.04, 39.53], [4.78, 10.52, 38.24], [2.06, 7.56, 38.24], [0.7, 11.99, 36.69], [3.42, 9.04, 36.69], [4.78, 7.56, 35.14], [2.06, 10.52, 35.14], [3.42, 11.99, 33.85], [0.7, 9.04, 33.85], [4.78, 10.52, 32.55], [2.06, 7.56, 32.55], [0.7, 11.99, 31.0], [3.4, 9.05, 31.0], [4.75, 7.57, 29.46], [2.03, 10.5, 29.46], [3.38, 11.95, 28.13], [0.58, 9.11, 28.15], [4.97, 10.76, 26.77], [1.89, 7.54, 26.89], [3.23, 9.35, 25.82]], "relaxed_positions_A": [[4.06, 6.54, 7.28], [3.19, 8.64, 6.87], [0.12, 5.06, 7.92], [3.0, 4.48, 7.69], [2.23, 6.87, 8.56], [4.98, 2.26, 7.75], [1.89, 8.49, 8.13], [4.22, 0.77, 7.94], [1.7, 5.21, 8.54], [4.45, 3.76, 8.34], [0.09, 8.49, 8.59], [2.78, 0.88, 9.02], [1.53, 4.71, 10.23], [4.25, 3.86, 10.18], [0.11, 8.08, 10.47], [2.83, 0.8, 10.76], [5.41, 4.89, 11.08], [2.74, 3.84, 11.16], [4.89, 6.55, 10.98], [2.26, 2.24, 11.48], [1.69, 8.39, 11.16], [4.46, 0.39, 11.19], [0.4, 1.71, 12.61], [3.12, 7.16, 12.61], [0.4, 4.14, 12.61], [3.12, 4.72, 12.61], [1.82, 0.47, 14.02], [4.54, 8.4, 14.02], [4.12, 2.26, 14.07], [1.4, 6.6, 14.07], [3.6, 3.91, 14.09], [0.88, 4.95, 14.09], [3.44, 0.77, 14.62], [0.72, 8.1, 14.62], [2.04, 3.93, 14.98], [4.76, 4.94, 14.98], [3.33, 0.5, 16.39], [0.61, 8.36, 16.39], [1.93, 3.66, 16.75], [4.65, 5.2, 16.75], [1.76, 0.52, 17.28], [4.48, 8.34, 17.28], [1.25, 2.17, 17.29], [3.97, 6.69, 17.29], [3.54, 3.96, 17.34], [0.82, 4.9, 17.34], [2.24, 6.14, 18.76], [4.96, 2.73, 18.76], [2.24, 8.57, 18.76], [4.96, 0.29, 18.76], [3.7, 4.91, 20.18], [0.93, 3.99, 20.16], [0.51, 6.7, 20.29], [3.21, 2.14, 20.04], [0.0, 8.35, 20.25], [2.71, 0.5, 20.23], [5.3, 5.2, 20.84], [2.57, 3.62, 20.6], [3.88, 8.44, 21.15], [1.14, 0.52, 21.1], [5.26, 4.92, 22.74], [2.56, 3.76, 22.32], [3.72, 8.12, 22.88], [0.99, 0.77, 22.87], [3.5, 4.89, 23.31], [1.1, 3.7, 23.34], [3.04, 6.55, 23.2], [0.27, 2.25, 23.37], [5.32, 8.29, 23.55], [2.55, 0.43, 23.55], [1.07, 6.59, 24.46], [2.21, 4.44, 24.58], [4.06, 15.4, 7.28], [3.19, 17.5, 6.87], [0.12, 13.93, 7.92], [3.0, 13.34, 7.69], [2.23, 15.73, 8.56], [4.98, 11.12, 7.75], [1.89, 17.35, 8.13], [4.22, 9.63, 7.94], [1.7, 14.07, 8.54], [4.45, 12.62, 8.34], [0.09, 17.35, 8.59], [2.78, 9.74, 9.02], [1.53, 13.57, 10.23], [4.25, 12.73, 10.18], [0.11, 16.94, 10.47], [2.83, 9.66, 10.76], [5.41, 13.76, 11.08], [2.74, 12.71, 11.16], [4.89, 15.41, 10.98], [2.26, 11.1, 11.48], [1.69, 17.25, 11.16], [4.46, 9.25, 11.19], [0.4, 10.57, 12.61], [3.12, 16.02, 12.61], [0.4, 13.0, 12.61], [3.12, 13.58, 12.61], [1.82, 9.33, 14.02], [4.54, 17.26, 14.02], [4.12, 11.13, 14.07], [1.4, 15.46, 14.07], [3.6, 12.77, 14.09], [0.88, 13.82, 14.09], [3.44, 9.63, 14.62], [0.72, 16.96, 14.62], [2.04, 12.79, 14.98], [4.76, 13.8, 14.98], [3.33, 9.37, 16.39], [0.61, 17.22, 16.39], [1.93, 12.53, 16.75], [4.65, 14.06, 16.75], [1.76, 9.38, 17.28], [4.48, 17.2, 17.28], [1.25, 11.03, 17.29], [3.97, 15.56, 17.29], [3.54, 12.83, 17.34], [0.82, 13.76, 17.34], [2.24, 15.0, 18.76], [4.96, 11.59, 18.76], [2.24, 17.43, 18.76], [4.96, 9.15, 18.76], [3.57, 13.77, 20.16], [0.91, 12.83, 20.12], [0.46, 15.57, 20.09], [3.18, 11.07, 20.29], [5.41, 17.21, 20.24], [2.7, 9.42, 20.25], [5.23, 14.08, 20.61], [2.48, 12.57, 20.86], [3.87, 17.26, 21.18], [1.19, 9.27, 21.21], [5.12, 13.86, 22.32], [2.32, 13.0, 22.67], [3.78, 17.05, 22.99], [0.98, 9.58, 23.0], [3.68, 13.95, 23.33], [0.61, 12.78, 23.44], [3.11, 15.55, 23.68], [0.38, 11.12, 23.27], [5.44, 17.18, 23.47], [2.57, 9.18, 23.7], [1.54, 16.65, 25.0], [4.78, 13.39, 24.63], [0.7, 6.08, 46.9], [4.53, 1.88, 46.6], [2.34, 4.39, 46.6], [3.43, 6.09, 45.22], [0.72, 3.13, 45.27], [4.82, 4.61, 43.92], [2.05, 1.65, 43.92], [0.71, 6.09, 42.38], [3.43, 3.13, 42.38], [4.79, 1.66, 40.83], [2.07, 4.61, 40.83], [3.44, 6.09, 39.54], [0.72, 3.13, 39.54], [4.8, 4.61, 38.24], [2.07, 1.66, 38.24], [0.71, 6.09, 36.7], [3.43, 3.13, 36.7], [4.79, 1.66, 35.15], [2.07, 4.61, 35.15], [3.44, 6.09, 33.85], [0.72, 3.13, 33.85], [4.8, 4.61, 32.56], [2.07, 1.66, 32.56], [0.73, 6.08, 30.98], [3.4, 3.16, 31.0], [4.77, 1.7, 29.46], [2.09, 4.62, 29.38], [3.46, 6.13, 28.08], [0.68, 3.14, 28.11], [4.99, 4.79, 26.65], [1.81, 1.39, 26.85], [3.24, 3.18, 26.09], [0.7, 0.17, 46.9], [4.53, 13.7, 46.6], [2.34, 16.2, 46.6], [3.43, 0.18, 45.22], [0.72, 14.95, 45.27], [4.82, 16.43, 43.92], [2.05, 13.47, 43.92], [0.71, 0.18, 42.38], [3.43, 14.95, 42.38], [4.79, 13.47, 40.83], [2.07, 16.43, 40.83], [3.44, 0.18, 39.54], [0.72, 14.95, 39.54], [4.8, 16.43, 38.24], [2.07, 13.47, 38.24], [0.71, 0.18, 36.7], [3.43, 14.95, 36.7], [4.79, 13.47, 35.15], [2.07, 16.43, 35.15], [3.44, 0.18, 33.85], [0.72, 14.95, 33.85], [4.8, 16.43, 32.56], [2.07, 13.47, 32.56], [0.7, 0.19, 31.01], [3.48, 14.92, 31.03], [4.79, 13.44, 29.46], [2.13, 16.43, 29.55], [3.42, 0.19, 28.21], [0.83, 14.93, 28.27], [5.0, 16.54, 27.0], [1.88, 13.33, 26.76], [3.99, 14.46, 26.27], [0.7, 11.99, 46.9], [4.53, 7.79, 46.6], [2.34, 10.3, 46.6], [3.43, 11.99, 45.22], [0.72, 9.04, 45.27], [4.82, 10.52, 43.92], [2.05, 7.56, 43.92], [0.71, 12.0, 42.38], [3.43, 9.04, 42.38], [4.79, 7.57, 40.83], [2.07, 10.52, 40.83], [3.44, 11.99, 39.54], [0.72, 9.04, 39.54], [4.8, 10.52, 38.24], [2.07, 7.56, 38.24], [0.71, 12.0, 36.7], [3.43, 9.04, 36.7], [4.79, 7.57, 35.15], [2.07, 10.52, 35.15], [3.44, 11.99, 33.85], [0.72, 9.04, 33.85], [4.8, 10.52, 32.56], [2.07, 7.56, 32.56], [0.72, 11.99, 31.01], [3.42, 9.04, 31.0], [4.78, 7.56, 29.46], [2.05, 10.51, 29.47], [3.4, 11.94, 28.13], [0.62, 9.11, 28.16], [5.01, 10.76, 26.77], [1.94, 7.56, 26.89], [3.28, 9.34, 25.8]], "largest_force_eV_per_A": 0.063}, "notes_on_the_results": {"warnings": ["CaAl₄O₇'s bare levels, and so the dipole, are those of its partly filled plane, and may be far from a real surface's. So may the line-up, where the crystals hardly bond.", "AlInP₂'s bare levels, and so the dipole, are those of its partly filled plane, and may be far from a real surface's. So may the line-up, where the crystals hardly bond.", "The joined cell has rearranged, moving an atom of O in CaAl₄O₇ by 2.0 Å, and another search could end elsewhere."]}, "run_times": ["structure search with the learned potential PET-MAD and D3 (240 atoms): 801 s on 16 vCPUs (AMD EPYC).", "r²SCAN+rVV10 potentials and edges of a bulk crystal in our DFT code, 2 runs (4 to 24 atoms): 5 s each on 16 vCPUs (AMD EPYC).", "HSE06 band edges of a bulk crystal in our DFT code, 2 runs (4 to 24 atoms): 7 to 12 s each on 16 vCPUs (AMD EPYC).", "r²SCAN+rVV10 relaxation of a slab in our DFT code, 3 runs (96 to 240 atoms): 148 to 2,289 s each on 16 vCPUs (Intel Xeon).", "r²SCAN+rVV10 single point of a slab in our DFT code, 3 runs (96 to 240 atoms): 89 to 352 s each on 16 vCPUs (Intel Xeon)."]}